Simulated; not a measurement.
{"formula": "Ti8Cu3Ag", "space_group": "P4/mmm", "property": "Bader charges", "method": {"name": "r²SCAN, with Bader's analysis of the density", "program": "our DFT code", "known_error": "In our tests on over 100 crystals, our DFT code's and VASP's mean charges of an element differed by 0.01 e in the median, and by about 0.3 e at most, in perchlorates, where our DFT code's match a calculation with all the electrons."}, "notes": ["A Bader charge is not an oxidation state: in a salt it's usually smaller, and in an alloy it also counts how the atoms share the space.", "Our own script averages the atoms' charges, and gives any maximum of the density on a bond between two like atoms of a non-metal or metalloid to those atoms.", "Electrons between the atoms, as in an electride, count as an atom's unless the density has a maximum there."], "caution": "Some of these results are doubtful; see the notes after them.", "values": {"mean_charges_e": {"Ti": null, "Cu": -1.2, "Ag": -1.0}, "mean_basin_volumes_Å3": {"Ti": 13.3, "Cu": 18.1, "Ag": 21.9}, "electrons_outside_the_atoms_per_formula_unit": null}, "structure": {"cell": {"a": 2.928, "c": 21.921}, "sites": [["Ti", "2g", 0, 0, 0.1644], ["Ti", "2g", 0, 0, 0.321], ["Ti", "2h", 0.5, 0.5, 0.0782], ["Ti", "2h", 0.5, 0.5, 0.4066], ["Cu", "1a", 0, 0, 0], ["Cu", "2h", 0.5, 0.5, 0.243], ["Ag", "1b", 0, 0, 0.5]], "relaxed_in": "r²SCAN", "starting_structure": "a guess, made by putting other elements into another crystal's structure, and relaxing or resizing it with learned potentials"}, "ground_state": {"method": "r²SCAN", "program": "our DFT code", "energy_above_hull_meV_per_atom": 0, "magnetic_order": "none"}, "notes_on_the_results": {"notes": ["The density has maxima away from the nuclei, whose 1.17 electrons per formula unit belong to no atom.", "Some are so faint that a small change of the density could remove them. Ti has +0.72 e with them and about +0.57 without, so its charge is not settled.", "The basins leave out 3% of the cell, where the density is under 0.001 electrons per bohr³ or belongs to no atom."]}, "run_times": {"this_property": ["Our DFT code, r²SCAN single point with Bader charges (12 atoms, 576 k-points): 64 s on 4 vCPUs (AMD EPYC)."]}}